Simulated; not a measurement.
{"reaction": "Ga(CH3)3 + Br → Ga(CH2)(CH3)2 + HBr", "what": "Abstraction in the gas: Br takes H from C.", "about": "One reaction of two uncharged molecules in the gas. The first is a precursor for atomic layer or chemical vapour deposition, a fragment of one or the product of its earlier exchanges, and the other a co-reactant, etchant, by-product or radical that it may meet. Such reactions run where doses overlap, and are only analogues of those on a surface. The reaction was listed by rule, so the same pair may react faster in another way, and its molecules may never have been made. Each is taken as a monomer, though some, such as BH3 and many of Al's, dimerise. Formulas show which atoms are joined, and no multiple bonds.", "method": {"program": "PySCF 2.15.1, in Gaussian basis sets with density fitting. Elements beyond Kr have scalar-relativistic core potentials, and lighter ones no relativity.", "search": "The learned potential OrbMol-v2 searched each molecule's shapes, conformers and spins. It sought the path from random guesses with the bonds half made, and by drawing the free molecules together, and followed each saddle down on both sides. Isomers of one complex are taken to interconvert freely.", "structures": "The lowest few forms of each molecule and the lowest path's saddles were relaxed in ωB97X-D3(BJ), in def2-TZVP with def2-SVP on C and H. So were that path's intermediates, and the reactants' complex and the deepest one where the potential binds them by over 34 kJ/mol, in one whole spin. That functional also gave the harmonic vibrations (by finite differences), the dipoles, the Mayer bond orders and the Hirshfeld charges, whose free atoms are spherical, spin-restricted Hartree–Fock ones.", "energies": "Single points on those structures in def2-TZVPD, with no counterpoise correction. ωB97M-V is the main method, and each molecule has the spin that is lowest in it. Open shells are unrestricted, and so is a singlet saddle, pair's complex or molecule with a partly filled d shell, where ωB97X-D3(BJ) finds that lower. Those states were tested for stability only in that functional, from which the others start. The d⁰ molecules of Cr, Ru and Os were tested too, unless a doubt says otherwise, but are taken as open shells only where all four functionals prefer that by 8 kJ/mol or more, since exact exchange favours it. Other singlet molecules are restricted and untested. r²SCAN has no exact exchange, and usually puts barriers too low. Spin–orbit coupling is left out, but for the levels of free O, OH and halogen atoms, which are from separate first-order PBE0 runs in our DFT code.", "CCSD(T)": "On restricted Hartree–Fock orbitals with a frozen core, in def2-TZVPP, plus MP2's change on going to def2-QZVPP. It isn't extrapolated to a complete basis. Transition metals' outer s and p shells, and the d shells of Ga to Br and In to I, are correlated in these valence bases with no counterpoise correction, which overbinds their saddles and complexes (by up to 26 kJ/mol, or 39%, in a few tests in MP2).", "thermal_terms": "Ideal gases at 1 bar, of rigid rotors with unscaled harmonic vibrations, each in one conformer. The entropy of modes under about 100 cm⁻¹ is damped by Grimme's formula. All the methods share these terms.", "rates": "Transition-state theory from the free reactants over each saddle, with Eckart's tunnelling. That is in series with their meeting, as hard spheres 5 Å across, and with the products' parting, by detailed balance with such a meeting (or for a single product, with its falling apart at kT/h). They're forward rates, in the limit of high pressure, with any complex in a steady state. An error of 10 kJ/mol changes one eightfold at 300 °C. The shared entropies' error can be tenfold too, and isn't in the spread."}, "known_errors": ["Against measurements on small molecules, ωB97M-V missed three of our five marks. Its reaction enthalpies are off by 7 kJ/mol on average (8%) in 27 cases with no transition metal, which passed, and by 20 (24%) in 14 with one, which missed. Its 16 rates of abstraction are off threefold on average, which passed. Its 12 other rates are off twentyfold, and their changes between like cases by 106%, which missed. The worst are its only two of transition metals: Ti(NMe2)4 with NH3 is ten million times too slow, for no known reason, and Fe(CO)4 with H2, which changes spin, 20,000 times too fast. Its 20 activation energies are off by 7 kJ/mol (42%), which missed. In that order CCSD(T), which lacks that Ti case, is off by 6%, 16%, elevenfold, eightfold and 21%. Four more cases have no calculated rate. Nearly all the rates are of silanes and germanes, and none is of Mo, W, Ru, Rh or Ir, nor of an exchange between centres, a silylation, an addition to an oxo or a transfer of O.", "In 47 random cases with a rate, most of them small, a separate search from other random starts gave one over ten times higher in 1 (2%), by 300,000 times, and over ten times lower in 2.", "DFT refines only the potential's lowest saddle for a stage, unless that fails. "], "molecules": {"Ga(CH3)3": {"spin": "singlet", "reacting_bonds": ["C–H 1.10 Å, order 0.95"], "charges_e": ["Ga +0.52", "C -0.29"], "dipole_D": 0.0, "symmetry_number": 6}, "Br": {"spin": "doublet", "dipole_D": 0.0, "symmetry_number": 1}, "Ga(CH2)(CH3)2": {"spin": "doublet", "charges_e": ["Ga +0.49"], "dipole_D": 0.1, "symmetry_number": 2}, "HBr": {"spin": "singlet", "reacting_bonds": ["Br–H 1.42 Å, order 0.99"], "charges_e": ["Br -0.10"], "dipole_D": 0.95, "symmetry_number": 1}}, "reaction_enthalpy_at_298_K_kJ_mol": {"ωB97M-V": 57.0, "PW6B95-D3(BJ)": 52.1, "PBE0-D3(BJ)": 45.8, "r²SCAN-D4": 32.7, "CCSD(T)": 48.2, "range": "24.3 kJ/mol, 52% of their mean size", "signs": "agree"}, "of_which_zero_point_kJ_mol": -16.9, "reaction_entropy_at_298_K_J_mol_K": 30.7, "ωB97M-V_reaction_free_energy_at_1_bar_kJ_mol": {"100 °C": 45.1, "200 °C": 41.3, "300 °C": 37.4, "400 °C": 33.3}, "paths": [{"whole_spin": "doublet", "tries": 276, "path": "The lowest found. A lower one may exist.", "stages": [{"saddle_between": "the reactants' complex and the products' complex, by descents in DFT", "imaginary_mode_cm-1": "67i", "enthalpy_over_the_free_reactants_at_298_K_kJ_mol": {"ωB97M-V": 41.0, "PW6B95-D3(BJ)": 36.9, "PBE0-D3(BJ)": 28.1, "r²SCAN-D4": 14.0, "CCSD(T)": 31.4, "range": "27.0 kJ/mol, 89% of their mean size", "signs": "agree"}, "of_which_zero_point_kJ_mol": -14.5, "entropy_at_298_K_J_mol_K": -99.5, "parting": ["C–H 2.48 Å, order 0.04"], "forming": ["Br–H 1.43 Å, order 0.94"], "other_bonds_between_the_two": ["Ga–Br 3.03 Å, order 0.15"], "charge_on_the_first_reactants_atoms_e": -0.01, "spin_on_them": 0.96, "structure_Å": "Ga 0.00 0.00 0.00; C 0.42 -1.88 -0.40; H 1.51 -2.05 -0.46; H -0.03 -2.20 -1.36; H 0.02 -2.54 0.39; C -1.73 0.83 -0.43; H -2.14 0.46 -1.38; H -2.47 0.60 0.36; H -1.65 1.93 -0.49; C 1.26 1.01 1.11; H 2.04 1.61 -1.16; H 1.08 2.03 1.48; H 2.21 0.60 1.49; Br 1.47 1.15 -2.39"}], "lowest_complexes_found": [{"what": "the reactants' complex", "enthalpy_over_the_free_reactants_at_298_K_kJ_mol": {"ωB97M-V": -102.3, "PW6B95-D3(BJ)": -113.4, "PBE0-D3(BJ)": -119.7, "r²SCAN-D4": -138.8, "range": "36.5 kJ/mol, 31% of their mean size", "signs": "agree"}, "entropy_at_298_K_J_mol_K": -97.5, "parting": ["C–H 1.09 Å, order 0.96"], "forming": ["Br–H 3.45 Å, order 0.00"], "other_bonds_between_the_two": ["Ga–Br 2.33 Å, order 0.96"], "charge_on_the_first_reactants_atoms_e": 0.28, "spin_on_them": 0.96}]}], "rates": {"°C": [100, 200, 300, 400], "log10_rate_constant_cm3_per_molecule_and_s": {"ωB97M-V": [-17.4, -15.9, -15.0, -14.2], "PW6B95-D3(BJ)": [-16.8, -15.5, -14.6, -13.9], "PBE0-D3(BJ)": [-15.6, -14.5, -13.8, -13.2], "r²SCAN-D4": [-13.6, -12.9, -12.5, -12.1], "CCSD(T)": [-16.0, -14.9, -14.1, -13.5], "range": [3.8, 3.0, 2.5, 2.1]}, "ωB97M-V_log10_chance_per_collision": [-7.9, -6.5, -5.6, -4.9], "ωB97M-V_limited_at_300_°C_by": "a saddle", "ωB97M-V_tunnelling_factor_at_the_highest_saddle": [1.0, 1.0, 1.0, 1.0]}, "doubts": ["Some of these results are doubtful; see the notes after them."], "notes_on_the_results": {"doubts": ["At 100 °C and 1 bar a complex's free energy in ωB97M-V is 66 kJ/mol under both the free reactants' and the products'. So once collisions have cooled it the pair can be held there, and the products may come far more slowly than this rate, which counts only free reactants."]}, "run_times": ["search over shapes, conformers and spins, with the learned potential OrbMol-v2, 3 runs (2 to 13 atoms): 14 to 23 s each on 4 vCPUs (AMD EPYC, Intel Xeon).", "ωB97X-D3(BJ) relaxations and vibrations, and single points in four functionals, in PySCF, 4 runs (1 to 13 atoms): 7 to 506 s each on 4 vCPUs (AMD EPYC, Intel Xeon).", "search for a reaction's path, with the learned potential OrbMol-v2, 2 runs (14 atoms): 278 to 539 s each on 16 vCPUs (AMD EPYC, Intel Xeon).", "ωB97X-D3(BJ) saddle search and vibrations, and single points in four functionals, in PySCF (14 atoms): 1,827 s on 8 vCPUs (AMD EPYC).", "ωB97X-D3(BJ) relaxation of a complex, its vibrations, and single points in four functionals, in PySCF (14 atoms): 796 s on 8 vCPUs (Intel Xeon).", "CCSD(T) in a triple-zeta basis, and MP2 in that and a quadruple-zeta one, in PySCF (14 atoms): 5,590 s on 32 vCPUs (AMD EPYC).", "CCSD(T) in a triple-zeta basis, and MP2 in that and a quadruple-zeta one, in PySCF (13 atoms): 567 s on 8 vCPUs (Intel Xeon).", "CCSD(T) in a triple-zeta basis, and MP2 in that and a quadruple-zeta one, in PySCF, 2 runs (1 to 2 atoms): 5 to 6 s each on 4 vCPUs (AMD EPYC).", "CCSD(T) in a triple-zeta basis, and MP2 in that and a quadruple-zeta one, in PySCF (12 atoms): 1,680 s on 16 vCPUs (AMD EPYC)."]}